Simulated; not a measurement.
{"formula": "La6CSe5", "space_group": "C2/m", "property": "orbital make-up of the electronic states", "method": {"name": "r²SCAN+rVV10, with Löwdin's projections of the states", "program": "our DFT code", "known_error": "In our tests on 61 crystals, our DFT code and VASP agreed within 0.05 eV on a centre and 1 point on a share nine times in ten, but another choice of orbitals often changes a share by 10 to 60% of itself, and typically moves a centre by 0.1 eV, or by 0.3 for an early metal's d and 0.7 for a metal's p."}, "notes": ["Our DFT code projects the states on free atoms' orbitals, made orthogonal by Löwdin's method, and our own script averages over energy, so counts and shares are approximate.", "A shell's centre is the mean energy of the middle 80% of its filled states, over all its element's atoms, and its marks are the means around their 10% and 90% points. Its count includes its share of the bonds, so a formally empty shell has one too.", "Energies are from the Fermi level, and states are counted down to −12 eV, or −17 for La 5d, C 2p and Se 4p. A shell may have gaps between its marks, so its centre is a mean and needn't be a level. Weight in a distant band can pull a mark far out, and the centre too.", "Densities of states are of both spins, and are converged to about 5%, except beside narrow peaks and in dips. Those at the Fermi level are averaged over about 0.1 eV, so beside a steep edge they take in its tail.", "The rest of the states lies in shells that aren't named, such as most elements' outer s, or in no orbital, as between the atoms. Most metals' empty p shells aren't projected on, so their neighbours' counts and shares take in part of that weight.", "The d shell of La is wide enough to take in part of the neighbours' states, so its weight in the filled states and at the Fermi level can be too high.", "The f shell of La is empty in the free atom, so its count is mixed in from other states, and its weight in the filled states and at the Fermi level depends much on the projection.", "These states are calculated without spin–orbit coupling, which would split Se 4p."], "structure": {"cell": {"a": 7.361, "b": 12.724, "c": 7.343, "beta": 109.49}, "sites": [["La", "4i", 0.2259, 0, 0.7669], ["La", "8j", 0.2279, 0.1519, 0.2287], ["C", "2a", 0, 0, 0], ["Se", "2d", 0, 0.5, 0.5], ["Se", "4g", 0, 0.3343, 0], ["Se", "4h", 0, 0.1747, 0.5]], "relaxed_in": "r²SCAN+rVV10", "starting_structure": "a guess, made by putting other elements into another crystal's structure, and relaxing or resizing it with learned potentials"}, "values": {"filled_shells": {"La 5d": {"electrons_per_atom": 2.0, "centre_eV": null, "lower_mark_eV": null, "upper_mark_eV": -0.3}, "La 4f": {"electrons_per_atom": 0.2, "centre_eV": -2.41, "lower_mark_eV": -4.6, "upper_mark_eV": -0.2}, "C 2p": {"electrons_per_atom": 3.2, "centre_eV": -1.78, "lower_mark_eV": -1.9, "upper_mark_eV": -1.7}, "Se 4p": {"electrons_per_atom": 4.5, "centre_eV": -4.22, "lower_mark_eV": -5.1, "upper_mark_eV": -3.5}}, "states_at_the_fermi_level_per_eV_per_atom": 0.45, "mean_states_per_eV_per_atom_in_ranges_from_the_fermi_level": {"−1.5 to 0 eV": 0.22, "−0.3 to 0 eV": 0.43, "0 to 0.3 eV": 0.49, "0 to 1.5 eV": 0.77}, "shares_at_the_fermi_level_percent": {"La 5d": 76, "La 4f": 13, "Se 4p": 5, "C 2p": 1, "the rest": 4}, "states_at_the_fermi_level_per_eV_per_atom_of_its_element": {"La 5d": 0.69, "La 4f": 0.12, "C 2p": 0.073, "Se 4p": 0.058}}, "ground_state": {"method": "r²SCAN+rVV10", "program": "our DFT code", "energy_above_hull_meV_per_atom": 0, "magnetic_order": "none"}, "notes_on_the_results": {"notes": ["Part of La 5d lies far down, among the s bands, which pull its lower mark down to −9.0 eV, and can pull its centre too, which comes out at −3.11 eV, so neither is given as a value.", "Within 1.5 eV of the Fermi level the density of states, per eV and atom and averaged over about 0.1 eV, is highest (1.78) at the upper end of that range. Unaveraged, it is under 0.002, as in a gap or a very light band, from about −1.62 to −1.37 eV."]}, "run_times": {"this_property": ["Our DFT code, r²SCAN+rVV10 single point with density of states (12 atoms, 180 k-points, 1,210-point k-mesh for the density of states): 71 s on 16 vCPUs (AMD EPYC)."]}}